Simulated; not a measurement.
{"reaction": "Hf(CH3O)(MeCp)2(CH3) + C6H5OH → Hf(OC6H5)(CH3O)(MeCp)2 + CH4", "site": "C6H5OH stands for a phenolic hydroxyl. The surface is an oxidised carbon mask, or a resist.", "what": "Exchange. It breaks Hf–C and H–O, and makes Hf–O and H–C.", "abbreviations": {"MeCp": "methylcyclopentadienyl, C6H7"}, "about": "In area-selective deposition, unwanted growth often starts at a few sites or flaws of the surface that should stay bare. This is one first reaction at such a site, of a precursor, a fragment of one, an inhibitor, a co-reactant or a by-product. The second reactant is a small molecule that stands for one site of a surface, and its other groups only cap the bonds that would go on into the solid. It's free in the gas, so it lacks the solid's stiffness, crowding and neighbouring sites, and a cap that bends round and binds can set a value or a trend. Each molecule is taken as a monomer, though some dimerise, as many of Al's do. The entropies and rates are those of two free molecules, so they don't give a chance of sticking to a surface. The reaction was listed by rule, so the same pair may react faster in another way, and its molecules may never have been made. A complex may be held by a cap, and needn't be the lowest. Formulas show which atoms were joined at the start, and no multiple bonds.", "method": {"program": "PySCF 2.15.1, in Gaussian basis sets with density fitting. Elements beyond Kr have scalar-relativistic core potentials, and lighter ones no relativity.", "search": "The learned potential OrbMol-v2 searched each molecule's shapes, conformers and spins. It sought the path from random guesses with the bonds half made, and by drawing the free molecules together, and followed each saddle down on both sides. Isomers of one complex are taken to interconvert freely.", "structures": "The lowest few forms of each molecule and the lowest path's saddles were relaxed in ωB97X-D3(BJ), in def2-TZVP with def2-SVP on C and H. So were that path's intermediates, and the reactants' complex and the deepest one where the potential binds them by over 34 kJ/mol, in one whole spin. That functional also gave the harmonic vibrations (by finite differences), the dipoles, the Mayer bond orders and the Hirshfeld charges, whose free atoms are spherical, spin-restricted Hartree–Fock ones.", "energies": "Single points on those structures in def2-TZVPD, with no counterpoise correction. ωB97M-V is the main method, and each molecule has the spin that is lowest in it. Open shells are unrestricted, and so is a singlet saddle, pair's complex or molecule with a partly filled d shell, where ωB97X-D3(BJ) finds that lower. Those states were tested for stability only in that functional, from which the others start. The d⁰ molecules of Cr, Ru and Os were tested too, unless a doubt says otherwise, but are taken as open shells only where all four functionals prefer that by 8 kJ/mol or more, since exact exchange favours it. Other singlet molecules are restricted and untested. r²SCAN has no exact exchange, and usually puts barriers too low. Spin–orbit coupling is left out, but for the levels of free O, OH and halogen atoms, which are from separate first-order PBE0 runs in our DFT code.", "thermal_terms": "Ideal gases at 1 bar, of rigid rotors with unscaled harmonic vibrations, each in one conformer. The entropy of modes under about 100 cm⁻¹ is damped by Grimme's formula. All the methods share these terms.", "rates": "Transition-state theory from the free reactants over each saddle, with Eckart's tunnelling. That is in series with their meeting, as hard spheres 5 Å across, and with the products' parting, by detailed balance with such a meeting (or for a single product, with its falling apart at kT/h). They're forward rates, in the limit of high pressure, with any complex in a steady state. An error of 10 kJ/mol changes one eightfold at 300 °C. The shared entropies' error can be tenfold too, and isn't in the spread."}, "known_errors": ["Against measurements on small molecules, ωB97M-V missed three of our five marks. Its reaction enthalpies are off by 7 kJ/mol on average (8%) in 27 cases with no transition metal, which passed, and by 20 (24%) in 14 with one, which missed. Its 16 rates of abstraction are off threefold on average, which passed. Its 12 other rates are off twentyfold, and their changes between like cases by 106%, which missed. The worst are its only two of transition metals: Ti(NMe2)4 with NH3 is ten million times too slow, for no known reason, and Fe(CO)4 with H2, which changes spin, 20,000 times too fast. Its 20 activation energies are off by 7 kJ/mol (42%), which missed. In that order CCSD(T), which lacks that Ti case, is off by 6%, 16%, elevenfold, eightfold and 21%. Four more cases have no calculated rate. Nearly all the rates are of silanes and germanes, and none is of Mo, W, Ru, Rh or Ir, nor of an exchange between centres, a silylation, an addition to an oxo or a transfer of O.", "In 47 random cases with a rate, most of them small, a separate search from other random starts gave one over ten times higher in 1 (2%), by 300,000 times, and over ten times lower in 2.", "DFT refines only the potential's lowest saddle for a stage, unless that fails. ", "No site's model was checked against a measurement on a surface. So a small difference between two sites may be chance."], "molecules": {"Hf(CH3O)(MeCp)2(CH3)": {"spin": "singlet", "reacting_bonds": ["Hf–C 2.27 Å, order 1.07"], "charges_e": ["Hf +0.56"], "dipole_D": 1.67, "symmetry_number": 1}, "C6H5OH": {"spin": "singlet", "reacting_bonds": ["H–O 0.96 Å, order 0.96"], "dipole_D": 1.35, "symmetry_number": 1}, "Hf(OC6H5)(CH3O)(MeCp)2": {"spin": "singlet", "reacting_bonds": ["Hf–O 2.01 Å, order 0.87"], "charges_e": ["Hf +0.61"], "dipole_D": 2.42, "symmetry_number": 1}, "CH4": {"spin": "singlet", "reacting_bonds": ["H–C 1.10 Å, order 1.00"], "dipole_D": 0.0, "symmetry_number": 12}}, "reaction_enthalpy_at_298_K_kJ_mol": {"ωB97M-V": -177.0, "PW6B95-D3(BJ)": -178.9, "PBE0-D3(BJ)": -172.5, "r²SCAN-D4": -181.8, "range": "9.3 kJ/mol, 5% of their mean size", "signs": "agree"}, "of_which_zero_point_kJ_mol": -2.9, "reaction_entropy_at_298_K_J_mol_K": -43.4, "ωB97M-V_reaction_free_energy_at_1_bar_kJ_mol": {"100 °C": -159.8, "200 °C": -153.8, "300 °C": -147.5, "400 °C": -140.9}, "paths": [{"whole_spin": "singlet", "tries": 224, "path": "The lowest found. A lower one may exist.", "stages": [{"saddle_between": "the reactants' complex and the products' complex, by descents on the potential, whose saddle is like this one", "imaginary_mode_cm-1": "976i", "enthalpy_over_the_free_reactants_at_298_K_kJ_mol": {"ωB97M-V": 26.6, "PW6B95-D3(BJ)": 25.0, "PBE0-D3(BJ)": 25.1, "r²SCAN-D4": 17.7, "range": "8.9 kJ/mol, 38% of their mean size", "signs": "agree"}, "of_which_zero_point_kJ_mol": -4.8, "entropy_at_298_K_J_mol_K": -202.8, "parting": ["Hf–C 2.47 Å, order 0.67", "H–O 1.16 Å, order 0.45"], "forming": ["Hf–O 2.45 Å, order 0.30", "H–C 1.45 Å, order 0.42"], "charge_on_the_first_reactants_atoms_e": 0.09, "structure_Å": "Hf 0.00 0.00 0.00; C -0.91 -2.27 -0.38; H -0.98 -3.28 0.06; H -0.37 -2.40 -1.33; H -1.94 -1.96 -0.61; C 2.62 -2.49 0.32; H 1.91 -3.19 -0.13; H 2.57 -2.60 1.41; H 3.64 -2.77 -0.01; C 2.34 -1.07 -0.09; C 2.02 -0.64 -1.40; H 1.87 -1.29 -2.26; C 1.94 0.78 -1.41; H 1.69 1.40 -2.26; C 2.19 1.23 -0.09; H 2.22 2.26 0.23; C 2.42 0.09 0.72; H 2.62 0.09 1.79; C -3.40 0.90 -0.54; H -3.13 1.13 -1.58; H -4.26 1.53 -0.26; H -3.72 -0.15 -0.49; C -2.25 1.16 0.38; C -1.93 0.45 1.56; H -2.49 -0.40 1.96; C -0.79 1.05 2.16; H -0.32 0.73 3.09; C -0.38 2.12 1.34; H 0.45 2.79 1.53; C -1.26 2.17 0.22; H -1.20 2.86 -0.62; C -0.69 -0.24 -3.11; H -0.72 -1.35 -3.19; H 0.26 0.10 -3.57; H -1.52 0.15 -3.73; O -0.82 0.19 -1.80; O 0.28 -1.61 1.83; H -0.29 -2.00 0.90; C -0.24 -1.92 3.03; C 0.46 -1.54 4.19; H 1.41 -1.02 4.08; C -0.05 -1.85 5.45; H 0.51 -1.55 6.34; C -1.27 -2.52 5.58; H -1.67 -2.76 6.57; C -1.96 -2.90 4.43; H -2.91 -3.44 4.52; C -1.46 -2.61 3.16; H -2.01 -2.91 2.27"}], "lowest_complexes_found": [{"what": "the reactants' complex", "enthalpy_over_the_free_reactants_at_298_K_kJ_mol": {"ωB97M-V": -41.8, "PW6B95-D3(BJ)": -38.0, "PBE0-D3(BJ)": -41.0, "r²SCAN-D4": -39.1, "range": "3.8 kJ/mol, 10% of their mean size", "signs": "agree"}, "entropy_at_298_K_J_mol_K": -189.3, "parting": ["Hf–C 2.26 Å, order 1.09", "H–O 0.99 Å, order 0.91"], "forming": ["Hf–O 4.10 Å, order 0.00", "H–C 4.01 Å, order 0.00"], "charge_on_the_first_reactants_atoms_e": 0.1}]}], "rates": {"°C": [100, 200, 300, 400], "log10_rate_constant_cm3_per_molecule_and_s": {"ωB97M-V": [-20.5, -19.7, -19.2, -18.8], "PW6B95-D3(BJ)": [-20.3, -19.6, -19.0, -18.6], "PBE0-D3(BJ)": [-20.3, -19.6, -19.0, -18.6], "r²SCAN-D4": [-19.3, -18.8, -18.4, -18.1], "range": [1.2, 0.9, 0.8, 0.7]}, "ωB97M-V_log10_chance_per_collision": [-10.9, -10.2, -9.7, -9.3], "ωB97M-V_limited_at_300_°C_by": "a saddle", "ωB97M-V_tunnelling_factor_at_the_highest_saddle": [1.8, 1.5, 1.3, 1.2]}, "run_times": ["search over shapes, conformers and spins, with the learned potential OrbMol-v2, 2 runs (36 to 44 atoms): 297 to 381 s each on 16 vCPUs (AMD EPYC, Intel Xeon).", "ωB97X-D3(BJ) relaxations and vibrations, and single points in four functionals, in PySCF (36 atoms): 8,254 s on 16 vCPUs (AMD EPYC).", "search over shapes, conformers and spins, with the learned potential OrbMol-v2, 2 runs (5 to 13 atoms): 9 to 37 s each on 4 vCPUs (AMD EPYC, Intel Xeon).", "ωB97X-D3(BJ) relaxations and vibrations, and single points in four functionals, in PySCF, 2 runs (5 to 13 atoms): 15 to 454 s each on 4 vCPUs (AMD EPYC, Intel Xeon).", "ωB97X-D3(BJ) relaxations and vibrations, and single points in four functionals, in PySCF (44 atoms): 12,718 s on 32 vCPUs (AMD EPYC).", "search for a reaction's path, with the learned potential OrbMol-v2 (49 atoms): 3,258 s on 16 vCPUs (AMD EPYC).", "ωB97X-D3(BJ) saddle search and vibrations, and single points in four functionals, in PySCF (49 atoms): 13,392 s on 32 vCPUs (Intel Xeon).", "ωB97X-D3(BJ) relaxation of a complex, its vibrations, and single points in four functionals, in PySCF (49 atoms): 16,452 s on 32 vCPUs (Intel Xeon).", "search for a reaction's path, with the learned potential OrbMol-v2 (49 atoms): 1,709 s on 32 vCPUs (Intel Xeon)."]}